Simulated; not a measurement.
{"material": "F-43m GaN(110) on R-3m RbSmSe₂(10-14)", "family": "junctions of semiconductors and insulators", "design": {"substrate": "RbSmSe2", "film": "GaN F-43m", "fit": 1}, "method": "One abrupt interface between two stoichiometric slabs in vacuum, at 0 K, with the film strained to the substrate. Indices are on the axes of each space group's standard setting. Each crystal was relaxed beforehand in r²SCAN+rVV10 in VASP. The learned potential PET-MAD ranked its faces and endings, and with D3 chose the arrangement, and but for magnetic metals and some other magnets set the film's thinning and inner displacements and each slab's far face, which DFT holds as they are. r²SCAN+rVV10 in our DFT code (PAW, 480 eV, dipole correction) relaxed up to 6 Å on each side of the interface, and the same atoms of each slab alone, for up to three pairs of endings. The values are those of the pair with the highest work of separation less the cost of its two cuts, which is the potential's less what the bare slabs gain in DFT. Band edges are those of the unstrained bulk crystals in HSE06, plus any spin–orbit shift from r²SCAN in VASP, lined up by the atoms' potentials in each slab's middle, and followed to the interface along any field there.", "check_against_measurements": {"summary": "The valence offsets were compared with published measurements on 103 pairs, whatever face was measured, and the conduction offsets on 40, many of them derived from measured gaps. They were 0.91 and 0.93 eV off (root mean square). Half of the valence offsets were within 0.38 eV, but 19 missed by over 1 eV, and the worst by 3.9 eV. Sorted afterwards, those with a face that is said to be made neutral by a partly filled plane, or with a warning of a field, did no better than predicting no change, and those with a gap of over 6 eV were about 1.2 eV off. The work and the dipole are unchecked. About a fifth of the library was added after this comparison: most of its magnets, ordered alloys and semimetals, every crystal of over 24 atoms, and those with Pr, Nd or a noble gas.", "properties": {"valence offset": {"bar": "missed, with a mean error in a change of 0.92 eV, against a bar of 0.35 and 1.76 for predicting no change", "least_change_taken_as_resolved": "0.95 eV"}, "conduction offset": {"bar": "missed, with a mean error in a change of 0.70 eV, against a bar of 0.35 and 1.42 for predicting no change", "least_change_taken_as_resolved": "0.95 eV"}}}, "known_limit": "Where our DFT code holds a lanthanide's 4f shell in the core, it uses pslibrary's PAW files with an added f projector. That projector was set by agreement with VASP, so a repeat in VASP isn't wholly independent. Our DFT code often warns that a k-mesh, which is shifted off Γ, lacks the crystal's symmetry. For 107 bulk crystals with that warning, the HSE06 gaps were within 0.1 eV of VASP's. Its effect on the slabs is untested.", "warnings": ["The 4f electrons of Sm are held in the core, as for a trivalent atom, by pslibrary's PAW files with an added f projector that was set by agreement with VASP.", "Nothing tests how far the two crystals would react in time, or whether this interface could be grown. Other faces, endings or oxygen contents can give very different values."], "substrate": {"formula": "RbSmSe2", "space_group": "R-3m", "lattice_lengths_A": [4.289, 4.289, 23.726], "face": "(10-14)", "cells_in_the_ending": 1, "outer_planes_before_relaxing": "RbSmSe, Se at 0.4 Å", "on_the_relaxed_bare_face": "each element's outermost atom lies at a depth of 0.0 Å for Rb, 0.0 Å for Se and 0.4 Å for Sm", "hse06_gap_eV": 2.51, "r2scan_rvv10_gap_without_spin_orbit_coupling_eV": 2.19, "spin_orbit_coupling_included": true, "bare_ionisation_energy_eV": 4.91, "bare_electron_affinity_eV": 2.4}, "film": {"formula": "GaN", "space_group": "F-43m", "lattice_lengths_A": [4.497, 4.497, 4.497], "face": "(110)", "cells_in_the_ending": 1, "outer_planes_before_relaxing": "GaN, GaN at 1.6 Å", "on_the_relaxed_bare_face": "each element's outermost atom lies at a depth of 0.0 Å for N and 0.2 Å for Ga", "note": "The lattice lengths are the unstrained crystal's, and the bare levels the strained film's.", "hse06_gap_eV": 3.0, "r2scan_rvv10_gap_without_spin_orbit_coupling_eV": 2.14, "spin_orbit_coupling_included": true, "bare_ionisation_energy_eV": 6.6, "bare_electron_affinity_eV": 3.6}, "fit": "3 cells of GaN(110) on 1 of RbSmSe₂(10-14), with [001] along [1-210], in 40.0 Å² and 96 atoms; the film is strained by −2.2% and −4.6% in the plane and +2.5% along its normal", "values": {"valence_offset_eV": -0.21, "conduction_offset_eV": 0.28, "work_of_separation_J_per_m2": 1.29, "shortest_distance_across_A": 2.36, "interface_dipole_eV": 1.48, "alignment": "straddling (type I), with the lower conduction edge in RbSmSe₂ and the higher valence edge in RbSmSe₂"}, "standard_errors": {}, "definitions": {"valence_offset_eV": "The film's valence edge less the substrate's.", "conduction_offset_eV": "The film's conduction edge less the substrate's.", "work_of_separation_J_per_m2": "The energy to part the interface into two relaxed slabs, with the film still strained.", "shortest_distance_across_A": "The shortest distance between an atom of the substrate and one of the film.", "interface_dipole_eV": "How far joining raises the film's levels against the substrate's, from where a common vacuum level puts them."}, "search": ["the learned potential PET-MAD, with D3's dispersion, relaxed 32 placings, and has a work of separation of 1.39 J/m² for this one", "RbSmSe₂ ends, before relaxing and in one cell of its face, in RbSmSe, Se at 0.4 Å", "GaN ends, before relaxing and in one cell of its face, in GaN, GaN at 1.6 Å", "the potential has no spin, and was given Y in place of Sm"], "other_endings": [], "bonding": "shortest distance across 2.36 Å (N–Sm, the film's atom first); contacts within 1.17 times their covalent radii and 0.7 Å of both atoms' shortest: N–Sm 2.5 per nm² at 2.36 Å, Ga–Se 5.0 per nm² at 2.50–2.68 Å, N–Rb 5.0 per nm² at 2.94–2.99 Å, Ga–Rb 2.5 per nm² at 3.19 Å", "structure": {"cell_A": [[4.289, 0.0, 0.0], [0.0, 9.331, 0.0], [0.0, 0.0, 50.4]], "symbols": "Se Rb Sm Se Se Rb Sm Se Se Rb Sm Se Se Rb Sm Se Se Rb Sm Se Se Rb Sm Se Ga N Ga N Ga N Ga N Ga N Ga N Ga N Ga N Ga N Ga N Ga N Ga N Ga N Ga N Ga N Ga N Ga N Ga N Ga N Ga N Ga N Ga N Ga N Ga N Ga N Ga N Ga N Ga N Ga N Ga N Ga N Ga N Ga N Ga N Ga N Ga N", "substrate_atoms": 24, "positions_from_the_learned_potential_A": [[0.0, 2.34, 7.14], [2.15, 8.87, 7.17], [2.14, 4.13, 7.61], [4.29, 6.13, 7.59], [2.14, 4.21, 10.36], [4.29, 1.47, 10.43], [4.29, 6.2, 10.46], [2.14, 8.13, 10.67], [4.29, 6.08, 13.35], [2.14, 3.42, 13.55], [2.14, 8.08, 13.55], [0.0, 0.76, 13.76], [2.14, 8.05, 16.5], [0.0, 5.39, 16.7], [0.0, 0.72, 16.7], [2.14, 2.73, 16.91], [0.0, 0.69, 19.56], [2.15, 7.29, 19.77], [2.15, 2.67, 19.78], [4.28, 4.57, 19.97], [2.11, 2.6, 22.75], [0.15, 9.21, 22.88], [4.28, 4.55, 22.91], [2.08, 6.44, 22.94], [0.83, 7.63, 43.02], [1.75, 9.19, 43.26], [2.78, 6.08, 41.61], [3.87, 7.63, 41.57], [0.63, 7.63, 39.93], [1.74, 6.08, 39.95], [2.77, 6.08, 38.32], [3.88, 7.63, 38.32], [0.62, 7.63, 36.69], [1.73, 6.08, 36.69], [2.77, 9.19, 35.06], [3.88, 7.63, 35.06], [0.62, 7.63, 33.43], [1.73, 9.19, 33.43], [2.77, 6.08, 31.8], [3.88, 7.63, 31.8], [0.63, 7.62, 30.19], [1.74, 6.07, 30.17], [2.77, 6.07, 28.54], [3.87, 7.62, 28.58], [0.63, 7.61, 26.95], [1.74, 6.06, 26.88], [2.84, 6.15, 25.28], [3.92, 7.66, 25.35], [0.83, 1.41, 43.02], [1.75, 2.97, 43.26], [2.78, 9.19, 41.61], [3.87, 1.41, 41.57], [0.63, 1.41, 39.93], [1.74, 9.19, 39.95], [2.77, 9.19, 38.32], [3.88, 1.41, 38.32], [0.62, 1.41, 36.69], [1.73, 9.19, 36.69], [2.77, 2.97, 35.06], [3.88, 1.41, 35.06], [0.62, 1.41, 33.43], [1.73, 2.97, 33.43], [2.77, 9.19, 31.8], [3.88, 1.41, 31.8], [0.63, 1.43, 30.19], [1.71, 9.19, 30.21], [2.79, 9.19, 28.64], [3.87, 1.43, 28.57], [0.63, 1.44, 26.94], [1.69, 9.19, 27.05], [2.96, 9.18, 25.69], [3.9, 1.38, 25.32], [0.83, 4.52, 43.02], [1.75, 6.08, 43.26], [2.78, 2.97, 41.61], [3.87, 4.52, 41.57], [0.63, 4.52, 39.93], [1.74, 2.97, 39.95], [2.77, 2.97, 38.32], [3.88, 4.52, 38.32], [0.62, 4.52, 36.69], [1.73, 2.97, 36.69], [2.77, 6.08, 35.06], [3.88, 4.52, 35.06], [0.62, 4.52, 33.43], [1.73, 6.08, 33.43], [2.77, 2.97, 31.8], [3.88, 4.52, 31.8], [0.62, 4.52, 30.16], [1.74, 2.98, 30.17], [2.77, 2.98, 28.54], [3.89, 4.52, 28.51], [0.62, 4.53, 26.83], [1.73, 2.98, 26.87], [2.87, 2.91, 25.31], [3.87, 4.52, 25.17]], "relaxed_positions_A": [[0.0, 2.34, 7.14], [2.15, 8.87, 7.17], [2.14, 4.13, 7.61], [4.29, 6.13, 7.59], [2.14, 4.21, 10.36], [4.29, 1.47, 10.43], [4.29, 6.2, 10.46], [2.14, 8.13, 10.67], [4.29, 6.08, 13.35], [2.14, 3.42, 13.55], [2.14, 8.08, 13.55], [0.0, 0.76, 13.76], [2.14, 8.05, 16.5], [0.0, 5.39, 16.7], [0.0, 0.72, 16.7], [2.14, 2.73, 16.91], [0.0, 0.66, 19.63], [2.15, 7.31, 19.79], [2.15, 2.66, 19.81], [4.29, 4.63, 19.97], [2.12, 2.6, 22.84], [0.13, 9.24, 22.93], [4.3, 4.59, 22.95], [2.1, 6.53, 23.01], [0.83, 7.65, 43.12], [1.75, 9.21, 43.36], [2.78, 6.1, 41.71], [3.87, 7.65, 41.67], [0.63, 7.65, 40.03], [1.74, 6.1, 40.06], [2.77, 6.1, 38.42], [3.88, 7.65, 38.42], [0.62, 7.65, 36.8], [1.73, 6.1, 36.79], [2.77, 9.21, 35.17], [3.88, 7.65, 35.16], [0.62, 7.65, 33.54], [1.73, 9.21, 33.54], [2.77, 6.1, 31.91], [3.88, 7.65, 31.91], [0.63, 7.64, 30.29], [1.74, 6.09, 30.27], [2.77, 6.09, 28.63], [3.87, 7.64, 28.68], [0.63, 7.63, 27.04], [1.74, 6.08, 26.97], [2.84, 6.18, 25.37], [3.92, 7.69, 25.44], [0.83, 1.43, 43.12], [1.75, 2.99, 43.36], [2.78, 9.21, 41.71], [3.87, 1.43, 41.67], [0.63, 1.43, 40.03], [1.74, 9.21, 40.06], [2.77, 9.21, 38.42], [3.88, 1.43, 38.42], [0.62, 1.43, 36.8], [1.73, 9.21, 36.79], [2.77, 2.99, 35.17], [3.88, 1.43, 35.16], [0.62, 1.43, 33.54], [1.73, 2.99, 33.54], [2.77, 9.21, 31.91], [3.88, 1.43, 31.91], [0.62, 1.45, 30.28], [1.72, 9.21, 30.31], [2.78, 9.21, 28.73], [3.87, 1.45, 28.67], [0.63, 1.46, 27.03], [1.7, 9.21, 27.14], [2.96, 9.2, 25.76], [3.91, 1.4, 25.4], [0.83, 4.54, 43.12], [1.75, 6.1, 43.36], [2.78, 2.99, 41.71], [3.87, 4.54, 41.67], [0.63, 4.54, 40.03], [1.74, 2.99, 40.06], [2.77, 2.99, 38.42], [3.88, 4.54, 38.42], [0.62, 4.54, 36.8], [1.73, 2.99, 36.79], [2.77, 6.1, 35.17], [3.88, 4.54, 35.16], [0.62, 4.54, 33.54], [1.73, 6.1, 33.54], [2.77, 2.99, 31.91], [3.88, 4.54, 31.91], [0.61, 4.54, 30.26], [1.74, 3.0, 30.26], [2.76, 3.0, 28.62], [3.89, 4.54, 28.6], [0.61, 4.55, 26.93], [1.73, 3.0, 26.96], [2.86, 2.93, 25.39], [3.87, 4.55, 25.28]], "largest_force_eV_per_A": 0.062}, "run_times": ["structure search with the learned potential PET-MAD and D3 (96 atoms): 145 s on 16 vCPUs (AMD EPYC).", "r²SCAN+rVV10 potentials and edges of a bulk crystal in our DFT code, 2 runs (2 to 4 atoms): 5 to 6 s each on 16 vCPUs (AMD EPYC).", "HSE06 band edges of a bulk crystal in our DFT code (4 atoms): 21 s on 16 vCPUs (AMD EPYC).", "HSE06 band edges of a bulk crystal in our DFT code (2 atoms): 4 s on 16 vCPUs (AMD EPYC).", "r²SCAN+rVV10 relaxation of a slab in our DFT code, 3 runs (24 to 96 atoms): 35 to 344 s each on 16 vCPUs (AMD EPYC, Intel Xeon).", "r²SCAN+rVV10 single point of a slab in our DFT code, 3 runs (24 to 96 atoms): 28 to 147 s each on 16 vCPUs (AMD EPYC, Intel Xeon)."]}